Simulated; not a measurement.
{"material": "Pmn2₁ WTe₂(001) on I-42d ZnSnP₂(110)", "family": "metals on semiconductors and insulators", "design": {"substrate": "ZnSnP2", "film": "WTe2", "fit": 1}, "method": "One abrupt interface between two stoichiometric slabs in vacuum, at 0 K, with the film strained to the substrate. Indices are on the axes of each space group's standard setting. Each crystal was relaxed beforehand in r²SCAN+rVV10 in VASP. The learned potential PET-MAD ranked its faces and endings, and with D3 chose the arrangement, and but for magnetic metals and some other magnets set the film's thinning and inner displacements and each slab's far face, which DFT holds as they are. r²SCAN+rVV10 in our DFT code (PAW, 480 eV, dipole correction) relaxed up to 6 Å on each side of the interface, and the same atoms of each slab alone, for up to three pairs of endings. The values are those of the pair with the highest work of separation less the cost of its two cuts, which is the potential's less what the bare slabs gain in DFT. Band edges are those of the unstrained bulk crystals in HSE06, plus any spin–orbit shift from r²SCAN in VASP, lined up by the atoms' potentials in each slab's middle, and followed to the interface along any field there.", "check_against_measurements": {"summary": "The barriers were compared with published measurements on 249 pairs, whatever face was measured and with a pair's two barriers related by its measured gap, and were 0.45 eV off for electrons and 0.53 for holes (root mean square), with the largest misses on wide gaps. Their differences between two substrates under one metal beat predicting none, though for electrons only narrowly without the gaps of over 5 eV, but those between two metals on one substrate didn't: they were 0.44 eV off against 0.38, though 70% of those measured at 0.2 eV or more had the right sign. The works were compared with those of 62 pairs, mostly from liquid drops on ceramics or glass and then raised by 28% (the median by which the solid metals' calculated surface energies exceed their liquids' measured surface tensions), and were 0.76 J/m² too high on average, most of all on nitrides, SiC and diamond, and their differences were worse than predicting none (1.04 against 0.54 J/m²). The dipole is unchecked. Where two metals' barriers were calculated to differ by 0.65 eV or more, the measured difference was typically a third of that, so a ranking of metals is the calculation's, and may not hold in real contacts. The 25 electron barriers that were calculated at 0.6 eV or less, with 1.5 eV or more for holes, were 0.5 eV too low on average. About a fifth of the library was added after this comparison: most of its magnets, ordered alloys and semimetals, every crystal of over 24 atoms, and those with Pr, Nd or a noble gas. Eleven electron barriers with those metals, seven of them Cr's, were then 0.77 eV off, or 0.43 without Cr on BN, which was 2.2 eV too low. Three more were stopped unfinished.", "properties": {"electron barrier": {"bar": "missed, with an error in a change of substrate of 0.63 eV, against a bar of 0.40 and 1.31 for predicting no change", "least_change_taken_as_resolved": "0.65 eV"}, "hole barrier": {"bar": "missed, with an error in a change of substrate of 0.80 eV, against a bar of 0.40 and 1.71 for predicting no change", "least_change_taken_as_resolved": "0.8 eV"}}, "failed": {"a barrier's change between two metals on one substrate": "an error of 0.44 eV, against a bar of 0.40 and 0.38 for predicting no change", "work of separation": "an error in a change of 1.04 J/m², against a bar of 0.45 and 0.54 for predicting no change"}}, "known_limit": "Against measurements of liquid metals on crystals with a gap, this method's works of separation did worse than predicting no change. They are those of ideal, clean faces, and can be many times the measured ones, above all on diamond, SiC and nitrides. Our DFT code often warns that a k-mesh, which is shifted off Γ, lacks the crystal's symmetry. For 107 bulk crystals with that warning, the HSE06 gaps were within 0.1 eV of VASP's. Its effect on the slabs is untested.", "warnings": ["Nothing tests how far the two crystals would react in time, or whether this interface could be grown. Other faces, endings or oxygen contents can give very different values."], "caution": "Some of these results are doubtful; see the notes after them.", "substrate": {"formula": "ZnSnP2", "space_group": "I-42d", "lattice_lengths_A": [5.631, 5.631, 11.285], "face": "(110)", "cells_in_the_ending": 1, "outer_planes_before_relaxing": "ZnSnP₂, ZnSnP₂ at 2.1 Å", "on_the_relaxed_bare_face": "each element's outermost atom lies at a depth of 0.0 Å for P, 0.6 Å for Sn and 0.7 Å for Zn", "hse06_gap_eV": 1.72, "r2scan_rvv10_gap_without_spin_orbit_coupling_eV": 1.29, "spin_orbit_coupling_included": true, "bare_ionisation_energy_eV": 5.61, "bare_electron_affinity_eV": 3.9}, "film": {"formula": "WTe2", "space_group": "Pmn2_1", "lattice_lengths_A": [3.497, 6.279, 14.387], "face": "(001)", "cells_in_the_ending": 1, "outer_planes_before_relaxing": "Te, Te at 0.6 Å, W₂ at 2.1 Å", "on_the_relaxed_bare_face": "each element's outermost atom lies at a depth of 0.0 Å for Te and 2.0 Å for W", "note": "The lattice lengths are the unstrained crystal's, and the bare levels the strained film's.", "bare_work_function_eV": 4.57}, "fit": "6 cells of WTe₂(001) on 3 of ZnSnP₂(110), with [100] along [1-11], in 134.8 Å² and 216 atoms; the film is strained by +3.6% and −1.2% in the plane and −0.4% along its normal", "values": {"electron_barrier_eV": 0.85, "hole_barrier_eV": 0.86, "work_of_separation_J_per_m2": 0.26, "shortest_distance_across_A": 3.44, "interface_dipole_eV": -0.18}, "standard_errors": {}, "definitions": {"electron_barrier_eV": "The substrate's conduction edge less the Fermi level.", "hole_barrier_eV": "The Fermi level less the substrate's valence edge.", "work_of_separation_J_per_m2": "The energy to part the interface into two relaxed slabs, with the film still strained.", "shortest_distance_across_A": "The shortest distance between an atom of the substrate and one of the film.", "interface_dipole_eV": "How far joining raises the film's levels against the substrate's, from where a common vacuum level puts them."}, "search": ["the learned potential PET-MAD, with D3's dispersion, relaxed 32 placings, and has a work of separation of 0.30 J/m² for this one", "ZnSnP₂ ends, before relaxing and in one cell of its face, in ZnSnP₂, ZnSnP₂ at 2.1 Å", "WTe₂ ends, before relaxing and in one cell of its face, in Te, Te at 0.6 Å, W₂ at 2.1 Å"], "other_endings": [], "bonding": "shortest distance across 3.44 Å (Te–P, the film's atom first); contacts within 1.17 times their covalent radii and 0.7 Å of both atoms' shortest: none", "structure": {"cell_A": [[6.906, 0.0, 0.0], [-0.039, 19.519, 0.0], [0.0, 0.0, 50.4]], "symbols": "P Zn Sn P P Zn Sn P P Zn Sn P P Zn Sn P P Zn Sn P P Zn Sn P P Zn Sn P P Zn Sn P P Zn Sn P P Zn Sn P P Zn Sn P P Zn Sn P P Zn Sn P P Zn Sn P P Zn Sn P P Zn Sn P P Zn Sn P P Zn Sn P P Zn Sn P P Zn Sn P P Zn Sn P P Zn Sn P P Zn Sn P P Zn Sn P P Zn Sn P P Zn Sn P P Zn Sn P P Zn Sn P P Zn Sn P P Zn Sn P P Zn Sn P P Zn Sn P P Zn Sn P P Zn Sn P P Zn Sn P P Zn Sn P Te Te W W Te Te Te Te W W Te Te Te Te W W Te Te Te Te W W Te Te Te Te W W Te Te Te Te W W Te Te Te Te W W Te Te Te Te W W Te Te Te Te W W Te Te Te Te W W Te Te Te Te W W Te Te Te Te W W Te Te", "substrate_atoms": 144, "positions_from_the_learned_potential_A": [[5.89, 0.79, 7.06], [6.08, 3.08, 7.65], [3.68, 19.23, 7.62], [1.23, 3.89, 6.99], [4.52, 3.98, 9.14], [2.24, 3.29, 9.09], [-0.01, 19.51, 9.2], [2.36, 0.92, 9.31], [1.2, 4.12, 11.1], [3.43, 19.51, 11.23], [5.74, 3.24, 11.22], [5.72, 0.73, 11.3], [2.25, 0.74, 13.11], [0.0, 0.0, 13.2], [2.3, 3.25, 13.2], [4.65, 4.14, 13.29], [5.8, 0.88, 15.11], [5.75, 3.25, 15.19], [3.45, 0.0, 15.19], [1.09, 4.0, 15.28], [4.55, 4.0, 17.1], [2.3, 3.25, 17.18], [0.0, 0.0, 17.18], [2.35, 0.88, 17.27], [1.19, 4.14, 19.09], [3.45, 0.0, 19.17], [5.75, 3.25, 19.17], [5.7, 0.74, 19.26], [2.25, 0.74, 21.08], [0.0, 0.0, 21.16], [2.3, 3.25, 21.16], [4.65, 4.14, 21.25], [5.8, 0.88, 23.07], [5.75, 3.25, 23.16], [3.45, 0.0, 23.16], [1.09, 4.0, 23.24], [4.56, 3.99, 25.04], [2.31, 3.26, 25.13], [6.86, 19.51, 25.13], [2.35, 0.88, 25.24], [1.21, 4.17, 27.06], [3.39, 0.05, 27.22], [5.78, 3.23, 27.12], [5.68, 0.73, 27.2], [2.39, 0.65, 29.3], [0.27, 19.36, 28.71], [2.54, 3.02, 28.84], [4.77, 4.02, 29.28], [3.57, 7.29, 7.06], [3.76, 9.59, 7.65], [1.4, 6.22, 7.62], [5.83, 10.4, 6.99], [2.21, 10.49, 9.14], [6.83, 9.8, 9.09], [4.62, 6.5, 9.2], [0.04, 7.43, 9.31], [5.79, 10.63, 11.1], [1.15, 6.5, 11.23], [3.43, 9.75, 11.22], [3.4, 7.24, 11.3], [6.84, 7.25, 13.11], [4.59, 6.51, 13.2], [6.89, 9.76, 13.2], [2.33, 10.64, 13.29], [3.49, 7.39, 15.11], [3.43, 9.76, 15.19], [1.14, 6.51, 15.19], [5.68, 10.5, 15.28], [2.23, 10.5, 17.1], [6.89, 9.76, 17.18], [4.59, 6.51, 17.18], [0.04, 7.39, 17.27], [5.78, 10.64, 19.09], [1.14, 6.51, 19.17], [3.43, 9.76, 19.17], [3.39, 7.25, 19.26], [6.84, 7.25, 21.08], [4.59, 6.51, 21.16], [6.89, 9.76, 21.16], [2.33, 10.64, 21.25], [3.49, 7.39, 23.07], [3.43, 9.76, 23.16], [1.14, 6.51, 23.16], [5.68, 10.5, 23.24], [2.24, 10.49, 25.06], [-0.02, 9.76, 25.15], [4.59, 6.5, 25.14], [0.04, 7.38, 25.25], [5.78, 10.68, 27.08], [1.09, 6.54, 27.24], [3.44, 9.75, 27.16], [3.38, 7.23, 27.23], [0.08, 7.15, 29.3], [4.91, 6.32, 28.74], [0.19, 9.53, 28.87], [2.41, 10.56, 29.31], [1.26, 13.8, 7.06], [1.45, 16.1, 7.65], [5.99, 12.72, 7.62], [3.51, 16.9, 6.99], [6.8, 17.0, 9.14], [4.52, 16.3, 9.09], [2.31, 13.0, 9.2], [4.63, 13.93, 9.31], [3.47, 17.13, 11.1], [5.74, 13.01, 11.23], [1.11, 16.26, 11.22], [1.09, 13.74, 11.3], [4.53, 13.75, 13.11], [2.28, 13.01, 13.2], [4.57, 16.27, 13.2], [0.02, 17.15, 13.29], [1.17, 13.9, 15.11], [1.12, 16.27, 15.19], [5.73, 13.01, 15.19], [3.37, 17.01, 15.28], [6.82, 17.01, 17.1], [4.57, 16.27, 17.18], [2.28, 13.01, 17.18], [4.63, 13.9, 17.27], [3.47, 17.15, 19.09], [5.73, 13.01, 19.17], [1.12, 16.27, 19.17], [1.07, 13.75, 19.26], [4.53, 13.75, 21.08], [2.28, 13.01, 21.16], [4.57, 16.27, 21.16], [0.02, 17.15, 21.25], [1.17, 13.9, 23.07], [1.12, 16.27, 23.16], [5.73, 13.01, 23.16], [3.37, 17.01, 23.24], [6.82, 17.0, 25.04], [4.57, 16.26, 25.13], [2.26, 13.0, 25.14], [4.62, 13.88, 25.25], [3.44, 17.2, 27.03], [5.66, 13.06, 27.25], [1.11, 16.26, 27.14], [1.04, 13.75, 27.22], [4.63, 13.71, 29.31], [2.56, 12.86, 28.73], [4.76, 16.06, 28.8], [0.07, 17.07, 29.28], [1.11, 8.14, 43.41], [2.84, 11.37, 42.81], [2.84, 8.81, 41.44], [1.12, 6.49, 41.26], [1.12, 10.43, 39.91], [2.85, 7.15, 39.29], [2.85, 11.06, 36.35], [1.14, 7.83, 35.75], [1.19, 10.39, 34.36], [2.93, 12.7, 34.17], [2.81, 8.73, 32.78], [1.11, 12.1, 32.26], [1.1, 14.65, 43.41], [2.82, 17.88, 42.81], [2.83, 15.32, 41.44], [1.11, 12.99, 41.26], [1.1, 16.94, 39.91], [2.84, 13.66, 39.29], [2.84, 17.51, 36.3], [1.1, 14.28, 35.65], [1.09, 16.86, 34.36], [2.93, 19.21, 34.19], [2.85, 15.27, 32.79], [1.12, 18.57, 32.29], [1.13, 1.63, 43.41], [2.85, 4.86, 42.81], [2.85, 2.3, 41.44], [1.1, 19.5, 41.26], [1.13, 3.92, 39.91], [2.86, 0.65, 39.29], [2.86, 4.48, 36.28], [1.13, 1.25, 35.67], [1.06, 3.83, 34.36], [2.73, 6.18, 34.18], [2.89, 2.27, 32.85], [1.12, 5.42, 32.17], [4.57, 8.14, 43.41], [6.29, 11.37, 42.81], [6.29, 8.81, 41.44], [4.58, 6.49, 41.26], [4.57, 10.43, 39.91], [6.3, 7.15, 39.29], [6.29, 10.99, 36.28], [4.56, 7.76, 35.66], [4.5, 10.33, 34.35], [6.19, 12.69, 34.17], [6.33, 8.78, 32.84], [4.57, 11.93, 32.18], [4.55, 14.65, 43.41], [6.28, 17.88, 42.81], [6.28, 15.32, 41.44], [4.56, 12.99, 41.26], [4.56, 16.94, 39.91], [6.29, 13.66, 39.29], [6.29, 17.53, 36.33], [4.57, 14.32, 35.74], [4.58, 16.86, 34.34], [6.2, 19.19, 34.18], [6.27, 15.25, 32.79], [4.55, 18.5, 32.16], [4.58, 1.63, 43.41], [6.3, 4.86, 42.81], [6.31, 2.3, 41.44], [4.55, 19.5, 41.26], [4.58, 3.92, 39.91], [6.31, 0.65, 39.29], [6.32, 4.56, 36.35], [4.61, 1.32, 35.75], [4.67, 3.87, 34.36], [6.42, 6.2, 34.19], [6.29, 2.23, 32.77], [4.58, 5.6, 32.3]], "relaxed_positions_A": [[5.89, 0.79, 7.06], [6.08, 3.08, 7.65], [3.68, 19.23, 7.62], [1.23, 3.89, 6.99], [4.52, 3.98, 9.14], [2.24, 3.29, 9.09], [-0.01, 19.51, 9.2], [2.36, 0.92, 9.31], [1.2, 4.12, 11.1], [3.43, 19.51, 11.23], [5.74, 3.24, 11.22], [5.72, 0.73, 11.3], [2.25, 0.74, 13.11], [0.0, 0.0, 13.2], [2.3, 3.25, 13.2], [4.65, 4.14, 13.29], [5.8, 0.88, 15.11], [5.75, 3.25, 15.19], [3.45, 0.0, 15.19], [1.09, 4.0, 15.28], [4.55, 4.0, 17.1], [2.3, 3.25, 17.18], [0.0, 0.0, 17.18], [2.35, 0.88, 17.27], [1.19, 4.14, 19.09], [3.45, 0.0, 19.17], [5.75, 3.25, 19.17], [5.7, 0.74, 19.26], [2.25, 0.74, 21.08], [0.0, 0.0, 21.16], [2.3, 3.25, 21.16], [4.65, 4.14, 21.25], [5.8, 0.88, 23.07], [5.75, 3.25, 23.16], [3.45, 0.0, 23.16], [1.09, 4.0, 23.24], [4.56, 3.98, 25.05], [2.31, 3.25, 25.13], [6.87, 19.5, 25.13], [2.35, 0.88, 25.24], [1.2, 4.17, 27.06], [3.39, 0.05, 27.23], [5.78, 3.21, 27.13], [5.68, 0.71, 27.2], [2.4, 0.6, 29.33], [0.29, 19.33, 28.68], [2.56, 2.95, 28.77], [4.76, 4.01, 29.29], [3.57, 7.29, 7.06], [3.76, 9.59, 7.65], [1.4, 6.22, 7.62], [5.83, 10.4, 6.99], [2.21, 10.49, 9.14], [6.83, 9.8, 9.09], [4.62, 6.5, 9.2], [0.04, 7.43, 9.31], [5.79, 10.63, 11.1], [1.15, 6.5, 11.23], [3.43, 9.75, 11.22], [3.4, 7.24, 11.3], [6.84, 7.25, 13.11], [4.59, 6.51, 13.2], [6.89, 9.76, 13.2], [2.33, 10.64, 13.29], [3.49, 7.39, 15.11], [3.43, 9.76, 15.19], [1.14, 6.51, 15.19], [5.68, 10.5, 15.28], [2.23, 10.5, 17.1], [6.89, 9.76, 17.18], [4.59, 6.51, 17.18], [0.04, 7.39, 17.27], [5.78, 10.64, 19.09], [1.14, 6.51, 19.17], [3.43, 9.76, 19.17], [3.39, 7.25, 19.26], [6.84, 7.25, 21.08], [4.59, 6.51, 21.16], [6.89, 9.76, 21.16], [2.33, 10.64, 21.25], [3.49, 7.39, 23.07], [3.43, 9.76, 23.16], [1.14, 6.51, 23.16], [5.68, 10.5, 23.24], [2.25, 10.48, 25.07], [-0.01, 9.76, 25.14], [4.59, 6.49, 25.14], [0.04, 7.38, 25.25], [5.79, 10.69, 27.07], [1.09, 6.54, 27.24], [3.46, 9.73, 27.16], [3.38, 7.21, 27.22], [0.08, 7.13, 29.33], [4.92, 6.3, 28.71], [0.23, 9.48, 28.78], [2.43, 10.54, 29.31], [1.26, 13.8, 7.06], [1.45, 16.1, 7.65], [5.99, 12.72, 7.62], [3.51, 16.9, 6.99], [6.8, 17.0, 9.14], [4.52, 16.3, 9.09], [2.31, 13.0, 9.2], [4.63, 13.93, 9.31], [3.47, 17.13, 11.1], [5.74, 13.01, 11.23], [1.11, 16.26, 11.22], [1.09, 13.74, 11.3], [4.53, 13.75, 13.11], [2.28, 13.01, 13.2], [4.57, 16.27, 13.2], [0.02, 17.15, 13.29], [1.17, 13.9, 15.11], [1.12, 16.27, 15.19], [5.73, 13.01, 15.19], [3.37, 17.01, 15.28], [6.82, 17.01, 17.1], [4.57, 16.27, 17.18], [2.28, 13.01, 17.18], [4.63, 13.9, 17.27], [3.47, 17.15, 19.09], [5.73, 13.01, 19.17], [1.12, 16.27, 19.17], [1.07, 13.75, 19.26], [4.53, 13.75, 21.08], [2.28, 13.01, 21.16], [4.57, 16.27, 21.16], [0.02, 17.15, 21.25], [1.17, 13.9, 23.07], [1.12, 16.27, 23.16], [5.73, 13.01, 23.16], [3.37, 17.01, 23.24], [6.83, 16.98, 25.06], [4.58, 16.26, 25.13], [2.27, 12.99, 25.14], [4.63, 13.88, 25.26], [3.45, 17.2, 27.04], [5.68, 13.06, 27.25], [1.13, 16.24, 27.15], [1.06, 13.73, 27.22], [4.67, 13.67, 29.34], [2.61, 12.83, 28.72], [4.82, 16.0, 28.73], [0.1, 17.05, 29.29], [1.11, 8.29, 43.46], [2.84, 11.52, 42.86], [2.84, 8.96, 41.49], [1.12, 6.63, 41.31], [1.12, 10.58, 39.95], [2.85, 7.3, 39.34], [2.83, 11.02, 36.44], [1.12, 7.82, 35.83], [1.11, 10.37, 34.47], [2.82, 12.69, 34.28], [2.84, 8.72, 32.94], [1.09, 12.06, 32.32], [1.1, 14.79, 43.46], [2.82, 18.02, 42.86], [2.83, 15.46, 41.49], [1.11, 13.14, 41.31], [1.1, 17.09, 39.95], [2.84, 13.81, 39.34], [2.83, 17.51, 36.42], [1.1, 14.32, 35.8], [1.1, 16.87, 34.46], [2.84, 19.2, 34.29], [2.82, 15.25, 32.9], [1.11, 18.56, 32.34], [1.13, 1.78, 43.46], [2.85, 5.01, 42.86], [2.86, 2.45, 41.49], [1.1, 19.65, 41.31], [1.13, 4.07, 39.95], [2.86, 0.8, 39.34], [2.87, 4.49, 36.46], [1.14, 1.29, 35.82], [1.14, 3.86, 34.5], [2.84, 6.18, 34.33], [2.86, 2.25, 32.93], [1.13, 5.51, 32.35], [4.57, 8.29, 43.46], [6.29, 11.52, 42.86], [6.3, 8.96, 41.49], [4.58, 6.63, 41.31], [4.57, 10.58, 39.95], [6.3, 7.3, 39.34], [6.3, 11.02, 36.44], [4.58, 7.81, 35.84], [4.57, 10.36, 34.49], [6.27, 12.69, 34.29], [6.29, 8.75, 32.93], [4.56, 11.99, 32.34], [4.55, 14.79, 43.46], [6.28, 18.02, 42.86], [6.28, 15.46, 41.49], [4.56, 13.14, 41.31], [4.56, 17.09, 39.95], [6.29, 13.81, 39.34], [6.28, 17.5, 36.42], [4.55, 14.32, 35.8], [4.55, 16.88, 34.45], [6.28, 19.19, 34.29], [6.27, 15.24, 32.91], [4.56, 18.56, 32.31], [4.58, 1.78, 43.46], [6.3, 5.01, 42.86], [6.31, 2.45, 41.49], [4.55, 19.65, 41.31], [4.58, 4.07, 39.95], [6.32, 0.8, 39.34], [6.31, 4.5, 36.45], [4.6, 1.3, 35.81], [4.59, 3.87, 34.48], [6.31, 6.19, 34.31], [6.32, 2.23, 32.92], [4.57, 5.58, 32.36]], "largest_force_eV_per_A": 0.069}, "notes_on_the_results": {"warnings": ["WTe₂ has few states at its Fermi level, which its faces, strain or doping can therefore move, and it's calculated without spin–orbit coupling."]}, "run_times": ["structure search with the learned potential PET-MAD and D3 (216 atoms): 659 s on 16 vCPUs (AMD EPYC).", "r²SCAN+rVV10 potentials and edges of a bulk crystal in our DFT code (8 atoms): 7 s on 16 vCPUs (AMD EPYC).", "HSE06 band edges of a bulk crystal in our DFT code (8 atoms): 9 s on 16 vCPUs (AMD EPYC).", "r²SCAN+rVV10 relaxation of a slab in our DFT code, 3 runs (72 to 216 atoms): 179 to 3,044 s each on 16 vCPUs (Intel Xeon).", "r²SCAN+rVV10 single point of a slab in our DFT code, 2 runs (144 to 216 atoms): 278 to 803 s each on 60 vCPUs (Intel Xeon).", "r²SCAN+rVV10 single point of a slab in our DFT code (72 atoms): 206 s on 16 vCPUs (Intel Xeon)."]}